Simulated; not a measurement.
{"material": "Pnma LaRhO₃(100) on F-43m SiGe(110)", "family": "junctions of semiconductors and insulators", "design": {"substrate": "SiGe", "film": "LaRhO3", "fit": 1}, "method": "One abrupt interface between two stoichiometric slabs in vacuum, at 0 K, with the film strained to the substrate. Indices are on the axes of each space group's standard setting. Each crystal was relaxed beforehand in r²SCAN+rVV10 in VASP. The learned potential PET-MAD ranked its faces and endings, and with D3 chose the arrangement, and but for magnetic metals and some other magnets set the film's thinning and inner displacements and each slab's far face, which DFT holds as they are. r²SCAN+rVV10 in our DFT code (PAW, 480 eV, dipole correction) relaxed up to 6 Å on each side of the interface, and the same atoms of each slab alone, for up to three pairs of endings. The values are those of the pair with the highest work of separation less the cost of its two cuts, which is the potential's less what the bare slabs gain in DFT. Band edges are those of the unstrained bulk crystals in HSE06, plus any spin–orbit shift from r²SCAN in VASP, lined up by the atoms' potentials in each slab's middle, and followed to the interface along any field there.", "check_against_measurements": {"summary": "The valence offsets were compared with published measurements on 103 pairs, whatever face was measured, and the conduction offsets on 40, many of them derived from measured gaps. They were 0.91 and 0.93 eV off (root mean square). Half of the valence offsets were within 0.38 eV, but 19 missed by over 1 eV, and the worst by 3.9 eV. Sorted afterwards, those with a face that is said to be made neutral by a partly filled plane, or with a warning of a field, did no better than predicting no change, and those with a gap of over 6 eV were about 1.2 eV off. The work and the dipole are unchecked. About a fifth of the library was added after this comparison: most of its magnets, ordered alloys and semimetals, every crystal of over 24 atoms, and those with Pr, Nd or a noble gas.", "properties": {"valence offset": {"bar": "missed, with a mean error in a change of 0.92 eV, against a bar of 0.35 and 1.76 for predicting no change", "least_change_taken_as_resolved": "0.95 eV"}, "conduction offset": {"bar": "missed, with a mean error in a change of 0.70 eV, against a bar of 0.35 and 1.42 for predicting no change", "least_change_taken_as_resolved": "0.95 eV"}}}, "known_limit": "Our DFT code often warns that a k-mesh, which is shifted off Γ, lacks the crystal's symmetry. For 107 bulk crystals with that warning, the HSE06 gaps were within 0.1 eV of VASP's. Its effect on the slabs is untested.", "warnings": ["Nothing tests how far the two crystals would react in time, or whether this interface could be grown. Other faces, endings or oxygen contents can give very different values."], "caution": "Some of these results are doubtful; see the notes after them.", "substrate": {"formula": "SiGe", "space_group": "F-43m", "lattice_lengths_A": [5.53, 5.53, 5.53], "face": "(110)", "cells_in_the_ending": 1, "outer_planes_before_relaxing": "SiGe, SiGe at 2.0 Å", "on_the_relaxed_bare_face": "each element's outermost atom lies at a depth of 0.0 Å for Ge and 0.8 Å for Si", "hse06_gap_eV": 1.01, "r2scan_rvv10_gap_without_spin_orbit_coupling_eV": 0.72, "spin_orbit_coupling_included": true, "bare_ionisation_energy_eV": 5.16, "bare_electron_affinity_eV": 4.15}, "film": {"formula": "LaRhO3", "space_group": "Pnma", "lattice_lengths_A": [5.721, 7.881, 5.514], "face": "(100)", "cells_in_the_ending": 1, "outer_planes_before_relaxing": "O₂, LaO at 0.9 Å, Rh₂O at 1.2 Å, La at 1.5 Å", "on_the_relaxed_bare_face": "each element's outermost atom lies at a depth of 0.0 Å for O, 0.6 Å for La and 1.0 Å for Rh", "note": "The lattice lengths are the unstrained crystal's, and the bare levels the strained film's.", "hse06_gap_eV": 2.15, "r2scan_rvv10_gap_without_spin_orbit_coupling_eV": 0.87, "spin_orbit_coupling_included": true, "bare_ionisation_energy_eV": 5.53, "bare_electron_affinity_eV": 3.39}, "fit": "1 cell of LaRhO₃(100) on 2 of SiGe(110), with [001] along [001], in 43.3 Å² and 132 atoms; the film is strained by +0.3% and −0.8% in the plane and +0.2% along its normal", "values": {"valence_offset_eV": -1.27, "conduction_offset_eV": -0.13, "work_of_separation_J_per_m2": 2.8, "shortest_distance_across_A": 1.67, "interface_dipole_eV": -0.89, "alignment": "between types I and II, as the two conduction edges are nearly level"}, "standard_errors": {}, "definitions": {"valence_offset_eV": "The film's valence edge less the substrate's.", "conduction_offset_eV": "The film's conduction edge less the substrate's.", "work_of_separation_J_per_m2": "The energy to part the interface into two relaxed slabs, with the film still strained.", "shortest_distance_across_A": "The shortest distance between an atom of the substrate and one of the film.", "interface_dipole_eV": "How far joining raises the film's levels against the substrate's, from where a common vacuum level puts them."}, "search": ["the learned potential PET-MAD, with D3's dispersion, relaxed 32 placings of 2 pairs of endings, and has a work of separation of 2.94 J/m² for this one", "SiGe ends, before relaxing and in one cell of its face, in SiGe, SiGe at 2.0 Å", "LaRhO₃ ends, before relaxing and in one cell of its face, in O₂, LaO at 0.9 Å, Rh₂O at 1.2 Å, La at 1.5 Å", "the far face of SiGe, away from the interface, is capped with hydrogen, which the count of atoms includes"], "other_endings": ["in the same DFT with LaRhO₃ ending in O, O at 0.6 Å, LaO at 1.5 Å, Rh₂O at 1.8 Å (the cut goes through a plane of O₂, and leaves it partly filled, with O), which ranks 0.21 J/m² behind: valence offset −1.43 eV, conduction offset −0.30 eV, dipole −0.33 eV and work of separation 2.71 J/m², with a bare ionisation energy of 6.26 eV for LaRhO₃ and O–Si nearest across (its joined cell's furthest atom, of O, moved 0.77 Å; less sure, for next to no gap in the joined cell, states deep in a bare slab's gap and a rearranged bare slab)"], "bonding": "shortest distance across 1.67 Å (O–Si, the film's atom first); contacts within 1.17 times their covalent radii and 0.7 Å of both atoms' shortest: O–Si 4.6 per nm² at 1.67 Å, O–Ge 2.3 per nm² at 1.91 Å, Rh–Ge 2.3 per nm² at 2.72 Å, La–Ge 2.3 per nm² at 3.38 Å", "structure": {"cell_A": [[0.0, 5.53, 0.0], [-7.821, 0.0, 0.0], [0.0, 0.0, 60.48]], "symbols": "Ge Si Ge Si Ge Si Ge Si Ge Si Ge Si Ge Si Ge Si Ge Si Ge Si Ge Si Ge Si H H Ge Si Ge Si Ge Si Ge Si Ge Si Ge Si Ge Si Ge Si Ge Si Ge Si Ge Si Ge Si H H O O La O Rh Rh O La O O O O La O Rh Rh O La O O O O La O Rh Rh O La O O O O La O Rh Rh O La O O O O La O Rh Rh O La O O O O La O Rh Rh O La O O O O La O Rh Rh O La O O O O La O Rh Rh O La O O", "substrate_atoms": 52, "positions_from_the_learned_potential_A": [[-1.95, 2.75, 8.31], [-7.81, 1.4, 8.3], [-3.9, 0.0, 10.23], [-1.95, 4.15, 10.23], [-1.95, 2.77, 12.19], [-3.91, 1.38, 12.18], [-3.91, 0.0, 14.14], [-1.96, 4.15, 14.14], [-1.96, 2.77, 16.09], [-3.91, 1.38, 16.09], [-3.91, 5.53, 18.05], [-1.96, 4.15, 18.05], [-1.96, 2.77, 20.01], [-3.91, 1.38, 20.01], [-3.91, 0.0, 21.96], [-1.96, 4.15, 21.96], [-1.96, 2.77, 23.92], [-3.91, 1.38, 23.92], [-3.9, 5.52, 25.86], [-1.95, 4.14, 25.87], [-2.01, 2.79, 27.84], [-3.91, 1.34, 27.83], [-3.96, 0.11, 29.89], [-1.98, 4.23, 29.78], [-1.95, 3.64, 7.06], [-7.81, 0.52, 7.09], [-5.86, 2.75, 8.31], [-3.9, 1.4, 8.3], [-7.81, 0.0, 10.23], [-5.86, 4.15, 10.23], [-5.86, 2.77, 12.19], [-7.82, 1.38, 12.18], [0.0, 0.0, 14.14], [-5.87, 4.15, 14.14], [-5.87, 2.77, 16.09], [0.0, 1.38, 16.09], [0.0, 5.53, 18.05], [-5.87, 4.15, 18.05], [-5.87, 2.77, 20.01], [0.0, 1.38, 20.01], [0.0, 0.0, 21.96], [-5.87, 4.15, 21.96], [-5.87, 2.77, 23.92], [0.0, 1.38, 23.92], [-0.01, 0.03, 25.91], [-5.88, 4.17, 25.85], [-5.84, 2.73, 27.74], [-0.02, 1.46, 27.88], [-7.75, 5.44, 29.71], [-5.77, 4.12, 29.64], [-5.86, 3.64, 7.06], [-3.9, 0.52, 7.09], [-1.9, 0.26, 53.42], [-5.51, 0.25, 53.42], [-7.62, 4.89, 52.77], [-3.71, 2.47, 52.64], [-5.57, 1.92, 52.37], [-1.85, 1.92, 52.37], [-7.62, 1.59, 52.3], [-3.71, 4.87, 52.26], [-1.39, 3.74, 51.32], [-6.03, 3.73, 51.32], [-2.07, 1.05, 50.6], [-5.34, 1.05, 50.6], [-7.62, 2.21, 49.93], [-3.71, 4.3, 49.85], [-5.66, 4.84, 49.61], [-1.76, 4.84, 49.61], [-7.62, 5.39, 49.45], [-3.71, 2.04, 49.19], [-1.38, 3.18, 48.41], [-6.03, 3.17, 48.42], [-2.13, 0.39, 47.86], [-5.28, 0.39, 47.86], [-7.62, 4.75, 47.05], [-3.71, 2.62, 46.85], [-5.66, 2.07, 46.71], [-1.75, 2.07, 46.71], [-7.62, 1.52, 46.56], [-3.7, 4.92, 46.36], [-1.38, 3.75, 45.56], [-6.06, 3.75, 45.55], [-2.14, 0.99, 44.99], [-5.28, 0.98, 45.0], [-7.62, 2.15, 44.19], [-3.71, 4.29, 43.98], [-5.66, 4.84, 43.84], [-1.75, 4.84, 43.84], [-7.62, 5.39, 43.7], [-3.71, 1.99, 43.49], [-1.36, 3.16, 42.68], [-6.04, 3.16, 42.69], [-2.13, 0.39, 42.12], [-5.28, 0.39, 42.13], [-7.62, 4.75, 41.32], [-3.71, 2.62, 41.12], [-5.66, 2.07, 40.97], [-1.75, 2.07, 40.97], [-7.62, 1.52, 40.83], [-3.7, 4.92, 40.63], [-1.38, 3.75, 39.82], [-6.06, 3.75, 39.82], [-2.14, 0.99, 39.26], [-5.28, 0.98, 39.26], [-7.62, 2.15, 38.45], [-3.71, 4.29, 38.25], [-5.66, 4.84, 38.11], [-1.75, 4.84, 38.1], [-7.62, 5.39, 37.97], [-3.71, 1.99, 37.76], [-1.36, 3.16, 36.95], [-6.04, 3.16, 36.96], [-2.12, 0.4, 36.4], [-5.3, 0.42, 36.39], [-7.62, 4.79, 35.61], [-3.71, 2.66, 35.23], [-5.7, 2.13, 35.22], [-1.71, 2.12, 35.23], [-7.62, 1.56, 34.98], [-3.7, 4.98, 34.95], [-1.37, 3.78, 34.11], [-6.06, 3.81, 34.05], [-1.98, 1.2, 33.37], [-5.44, 1.2, 33.36], [-7.64, 2.42, 32.7], [-3.69, 4.62, 32.63], [-5.6, 5.11, 32.14], [-1.77, 5.11, 32.18], [-7.61, 0.17, 31.6], [-3.72, 2.31, 32.35], [-1.69, 3.28, 31.1], [-5.82, 3.28, 31.07]], "relaxed_positions_A": [[-1.95, 2.75, 8.31], [-7.81, 1.4, 8.3], [-3.9, 0.0, 10.23], [-1.95, 4.15, 10.23], [-1.95, 2.77, 12.19], [-3.91, 1.38, 12.18], [-3.91, 0.0, 14.14], [-1.96, 4.15, 14.14], [-1.96, 2.77, 16.09], [-3.91, 1.38, 16.09], [-3.91, 5.53, 18.05], [-1.96, 4.15, 18.05], [-1.96, 2.77, 20.01], [-3.91, 1.38, 20.01], [-3.91, 0.0, 21.96], [-1.96, 4.15, 21.96], [-1.96, 2.77, 23.92], [-3.91, 1.38, 23.92], [-3.91, 5.52, 25.88], [-1.98, 4.13, 25.87], [-2.02, 2.8, 27.85], [-3.93, 1.35, 27.86], [-4.05, 0.0, 29.86], [-1.98, 4.27, 29.78], [-1.95, 3.64, 7.06], [-7.81, 0.52, 7.09], [-5.86, 2.75, 8.31], [-3.9, 1.4, 8.3], [-7.81, 0.0, 10.23], [-5.86, 4.15, 10.23], [-5.86, 2.77, 12.19], [-7.82, 1.38, 12.18], [0.0, 0.0, 14.14], [-5.87, 4.15, 14.14], [-5.87, 2.77, 16.09], [0.0, 1.38, 16.09], [0.0, 5.53, 18.05], [-5.87, 4.15, 18.05], [-5.87, 2.77, 20.01], [0.0, 1.38, 20.01], [0.0, 0.0, 21.96], [-5.87, 4.15, 21.96], [-5.87, 2.77, 23.92], [0.0, 1.38, 23.92], [-0.04, -0.0, 25.9], [-5.88, 4.17, 25.84], [-5.87, 2.69, 27.69], [-0.05, 1.44, 27.84], [-7.76, 5.43, 29.67], [-5.84, 4.05, 29.58], [-5.86, 3.64, 7.06], [-3.9, 0.52, 7.09], [-1.86, 0.32, 53.42], [-5.47, 0.31, 53.42], [-7.58, 4.95, 52.77], [-3.67, 2.53, 52.64], [-5.53, 1.98, 52.37], [-1.81, 1.98, 52.37], [-7.58, 1.65, 52.29], [-3.67, 4.93, 52.26], [-1.35, 3.8, 51.32], [-5.99, 3.79, 51.32], [-2.03, 1.11, 50.59], [-5.3, 1.11, 50.6], [-7.58, 2.27, 49.93], [-3.67, 4.36, 49.85], [-5.62, 4.9, 49.61], [-1.72, 4.9, 49.61], [-7.58, 5.45, 49.44], [-3.67, 2.1, 49.19], [-1.34, 3.24, 48.41], [-5.99, 3.23, 48.41], [-2.09, 0.45, 47.85], [-5.24, 0.45, 47.86], [-7.58, 4.82, 47.05], [-3.67, 2.68, 46.85], [-5.62, 2.13, 46.7], [-1.71, 2.14, 46.7], [-7.58, 1.59, 46.56], [-3.66, 4.98, 46.36], [-1.34, 3.81, 45.55], [-6.02, 3.81, 45.55], [-2.1, 1.05, 44.99], [-5.24, 1.05, 44.99], [-7.58, 2.22, 44.18], [-3.67, 4.35, 43.98], [-5.62, 4.9, 43.84], [-1.71, 4.9, 43.84], [-7.58, 5.45, 43.7], [-3.67, 2.05, 43.49], [-1.32, 3.22, 42.68], [-6.0, 3.22, 42.69], [-2.09, 0.45, 42.12], [-5.24, 0.45, 42.12], [-7.58, 4.82, 41.32], [-3.67, 2.68, 41.11], [-5.62, 2.13, 40.97], [-1.71, 2.14, 40.97], [-7.58, 1.59, 40.83], [-3.66, 4.98, 40.62], [-1.34, 3.81, 39.82], [-6.02, 3.81, 39.82], [-2.1, 1.05, 39.25], [-5.24, 1.05, 39.26], [-7.58, 2.22, 38.45], [-3.67, 4.35, 38.25], [-5.62, 4.9, 38.1], [-1.71, 4.9, 38.1], [-7.58, 5.45, 37.96], [-3.67, 2.05, 37.75], [-1.32, 3.22, 36.95], [-6.0, 3.22, 36.96], [-2.08, 0.45, 36.41], [-5.27, 0.49, 36.38], [-7.59, 4.84, 35.58], [-3.67, 2.7, 35.29], [-5.66, 2.19, 35.21], [-1.67, 2.17, 35.24], [-7.58, 1.61, 35.0], [-3.65, 5.02, 34.95], [-1.34, 3.79, 34.12], [-6.05, 3.85, 34.0], [-1.99, 1.23, 33.41], [-5.36, 1.22, 33.37], [-7.63, 2.44, 32.67], [-3.62, 4.62, 32.65], [-5.51, 5.12, 32.12], [-1.7, 5.16, 32.19], [-7.53, 0.23, 31.54], [-3.67, 2.32, 32.29], [-1.65, 3.3, 31.09], [-5.79, 3.28, 31.06]], "largest_force_eV_per_A": 0.054}, "notes_on_the_results": {"warnings": ["Alone, the slab of SiGe has states deep in its gap, as a face that isn't fully reconstructed does. Its bare levels, the dipole and the work may therefore be far from a real surface's, and so may the line-up where the crystals hardly bond.", "Alone, the slab of LaRhO₃ has states deep in its gap, as a face that isn't fully reconstructed does. Its bare levels, the dipole and the work may therefore be far from a real surface's, and so may the line-up where the crystals hardly bond."]}, "run_times": ["structure search with the learned potential PET-MAD and D3 (132 atoms): 437 s on 16 vCPUs (AMD EPYC).", "r²SCAN+rVV10 potentials and edges of a bulk crystal in our DFT code, 2 runs (2 to 20 atoms): 3 to 6 s each on 16 vCPUs (AMD EPYC).", "HSE06 band edges of a bulk crystal in our DFT code (2 atoms): 4 s on 16 vCPUs (AMD EPYC).", "HSE06 band edges of a bulk crystal in our DFT code (20 atoms): 7 s on 60 vCPUs (AMD EPYC).", "r²SCAN+rVV10 relaxation of a slab in our DFT code, 5 runs (52 to 132 atoms): 82 to 700 s each on 16 vCPUs (Intel Xeon).", "r²SCAN+rVV10 single point of a slab in our DFT code, 5 runs (52 to 132 atoms): 42 to 365 s each on 16 vCPUs (Intel Xeon)."]}